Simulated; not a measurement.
{"formula": "RaSiO2(OH)2", "space_group": "P2_1/c", "property": "Bader charges", "method": {"name": "r²SCAN, with Bader's analysis of the density", "program": "our DFT code", "known_error": "In our tests on over 100 crystals, our DFT code's and VASP's mean charges of an element differed by 0.01 e in the median, and by about 0.3 e at most, in perchlorates, where our DFT code's match a calculation with all the electrons."}, "notes": ["Sites are numbered by element in the order of the structure's list, and are given only where an element's atoms differ by 0.05 e or more.", "A Bader charge is not an oxidation state: in a salt it's usually smaller, and in an alloy it also counts how the atoms share the space.", "Our own script averages the atoms' charges, and gives any maximum of the density on a bond between two like atoms of a non-metal or metalloid to those atoms.", "The values leave out spin–orbit coupling.", "The remaining notes are on the crystal's structure and ground state.", "Nearly all the compounds of Ra from which the hull is built are copies of like elements' compounds, so a missing competing phase is likelier than usual.", "The gap in r²SCAN is typically 20 to 30% too narrow, by our tests."], "caution": "The crystal's structure or ground state is in some doubt; see the notes after the results.", "values": {"mean_charges_e": {"Ra": 1.72, "H": 0.62, "Si": 3.3, "O": -1.56}, "charges_of_unlike_sites_e": {"O1": -1.64, "O2": -1.46, "O3": -1.54, "O4": -1.62}, "mean_basin_volumes_Å3": {"Ra": 28.1, "H": 2.0, "Si": 2.9, "O": 17.2}}, "structure": {"cell": {"a": 7.382, "b": 7.715, "c": 8.856, "beta": 124.39}, "sites": [["Ra", "4e", 0.161, 0.1715, 0.2473], ["H", "4e", 0.3552, 0.5566, 0.4746], ["H", "4e", 0.3685, 0.4569, 0.108], ["Si", "4e", 0.3116, 0.694, 0.2263], ["O", "4e", 0.1119, 0.6726, 0.6341], ["O", "4e", 0.2688, 0.5435, 0.3436], ["O", "4e", 0.2932, 0.5742, 0.0625], ["O", "4e", 0.4442, 0.2317, 0.6412]], "relaxed_in": "r²SCAN", "starting_structure": "a guess, made by putting other elements into another crystal's structure, with its cell estimated from like compounds, by learned potentials and a fit to DFT's volumes"}, "ground_state": {"method": "r²SCAN", "program": "our DFT code", "energy_above_hull_meV_per_atom": 8, "magnetic_order": "none"}, "notes_on_the_results": {"notes": ["The remaining notes are on the crystal's structure and ground state.", "The crystal's relaxation moved far from the starting structure."]}, "run_times": {"this_property": ["Our DFT code, r²SCAN single point with Bader charges (32 atoms, 90 k-points): 27 s on 16 vCPUs (Intel Xeon)."]}}